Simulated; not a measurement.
{"film": "amorphous In–Ga oxide (In:Ga = 1:2)", "defect": "one F in place of an O", "series": "F atoms in place of O in amorphous In–Ga oxide (In:Ga = 1:2), from site to site", "method": "Plane-wave PAW DFT in our DFT code, at the one k-point (¼, ¼, ¼) and at the film's own fixed lattice. r²SCAN found the structures, with the middle of a smooth cutoff at 330 eV in the searches and then at 540 eV. HSE06, DD-PBE0 and HISS are single points at those structures, at 510 eV. DD-PBE0 has 1/ε∞ = 0.284 of exact exchange, by the film's calculated ε∞, and HISS is a double range-separated hybrid. An even number of electrons was relaxed without spin, and then tested for a lower magnetic state in r²SCAN, but not in the hybrids. \"HSE06, relaxed\" is no single point, but has each structure converged again in HSE06. At each charge DFT relaxed starting structures about the site. Where a first round of those gave a form of the wanted sort, with an even number of electrons, a learned potential proposed more. The lowest form of that sort was taken, which needn't be the lowest in the cell. Where hops were searched, it then settled, step by step, into any lower minimum that it reaches with its charge kept, either over less than 0.2 eV or, if that minimum is no hop away, by a way no higher than its lowest hop. The film wasn't annealed about it. At +1 it's the ion F⁻ at the chosen O's site, or within 2.5 Å of it. At −1, r²SCAN searched for a form that traps two further electrons on metals, of which one lies within 4.2 Å of that site or of the ion. Where there is none, or the level (+1/−1) lies over the conduction edge, it's a shallow donor as far as this search shows, and any such trap is at most metastable. Its starts had the ion at or beside its site, so that form and level are for an ion that has had no time to diffuse away. Parting into a neutral vacancy and a distant ion is often lower, and is estimated apart, where both were calculated. That adds the vacancy's formation energy to that of the added ion that is its cell's lowest in r²SCAN, with no interaction or barrier. Charge 0 wasn't searched, since all three traps of one electron that we tested gave it to the band in a larger cell. A hop moves the defect by over 1.5 Å, or changes which anions are bonded to each other. It keeps its charge all the way, and in r²SCAN has a barrier back of at least 0.15 eV. Ways on which the charge leaves for a band weren't aimed at, and don't count. A move of under 2.5 Å counts only if the ion both loses a metal and gains one. Changing places with an O was hardly searched. A hop may only cross the void that it's in, and leaving that can take several times as much, so the lowest doesn't show how mobile it is. Its hops were aimed at places between the film's atoms. Most leave its own site vacant, though an O may move in. Those by way of a second vacancy, which may be far lower, weren't searched. A hop's barrier is r²SCAN's highest saddle over the start, with no zero-point energy or correction for images. Where it has several, those within 0.1 eV of that one were tested too, and some lower ones, as where its prefactor is large. Its rate adds the waiting time over any of them that lengthens the wait by a quarter or more in some method. An untested one may still be the slowest. A rate is along that one way, and counts no time in any minimum but the start. A hop's end may fall further. A single hop may be undone, so these aren't the activation energies of diffusion. Climbing-image nudged elastic bands (NEBs) ran towards the likeliest neighbouring minima. A saddle was sought at each hump, and any that converged was relaxed down both sides, until saddles, or NEBs with no hump, joined the two ends, or a few rounds had run. The lowest hops found are given, with each sort of end in turn. Rates are from harmonic transition-state theory with quantum modes and no thermal expansion, times Skodje and Truhlar's tunnelling factor for a parabolic barrier. A prefactor is one saddle's rate divided by exp(−barrier/kT), so it includes the zero-point energy, which the barrier leaves out. Every method's rate has r²SCAN's prefactor, in which any other mode within 15 cm⁻¹ of zero counts as 15. The modes are the whole cell's, at the lower cutoff. Structures and charges are r²SCAN's. A way that was still unjoined after a few rounds of NEBs was dropped, unless those put it under every joined hop, in which case more were run. In, Ga and Zn count as bonded to O, F or N within 2.65, 2.35 and 2.5 Å, and to Cl within 0.35 more. Two anions are bonded within 2.1 Å, or 2.3 with Cl. A metal's count of O leaves out an added O₂. Its bond to O is broken or made if it passes that length by 0.15 Å on both sides.", "film's_making": "The film is modelled by 8 cubic, periodic and stoichiometric cells of 180 atoms, with no surface and no hydrogen of their own. A learned potential cooled each from a melt, at 10 K/ps from 1,900 to 700 K, at no pressure. r²SCAN relaxed the cells to zero pressure, though a cube keeps a shear stress of about 1 GPa, and aged them: it put a vacancy (neutral, and +2) or a proton at each O, or a hydride beside each metal atom, relaxed, undid that and relaxed again, and kept any form that was over 0.04 eV lower with no O–O or metal–metal bond. A wider search can still find lower ones. A sputtered or ALD film isn't made so, and its structure may differ.", "known_errors": "At 14 sites of seven such defects in two compositions, r²SCAN's search was repeated with about twice the starts and paths. Two, of F and Cl in an O's place, found lower starts and hadn't ended. Of the others' 14 lowest barriers, eight stayed within 0.05 eV, and six fell, by 3 to 23%, so a lower hop is often missed. Converged again in cells four times as large, in r²SCAN at the lower cutoff, 13 barriers moved by 0.06 eV (root mean square; 4% of their mean), and one of them by about 20%. Another, which moves 26 atoms, didn't converge there. At the same structures, 94 r²SCAN barriers, none of them O₂'s, differed in VASP by 0.05 eV (root mean square; 4% of their mean), and the oxide ion's by 9%. Against the RPA at the same structures, 131 barriers of F, Cl, N₂ and the oxide ion differed by 8% in r²SCAN, 4% in HSE06, 5% in DD-PBE0 and 14% in HISS (root mean squares, over their mean of 1.3 eV). These defects' prefactors weren't tested, and nor was the harmonic approximation.", "lab_check": "We know of no measured barrier or rate that is surely this defect's, so these values are unchecked.", "cell": {"atoms": "In24 Ga48 O108", "side_Å": 13.04, "film's_density_g/cm³": 5.82}, "site": "cell 5, site 73 (In2Ga), an O that was chosen at random, apart from its cell's others", "charges": [{"charge": "+1", "start": {"it_is": "a fluoride ion", "its_anions": [{"atom": "F", "its_metals_(and_how_many_O_each_has)": "Ga at 1.94 Å (4 O), Ga at 2.03 Å (5 O)", "Bader_charge_e": -0.81}]}, "search": "72 relaxations at neighbouring places, 37 NEBs and 42 saddles, some of which may be the same", "hops": [{"hop": "F shifts within its site", "its_move_Å": 1.51, "its_metals": {"kept": "Ga", "lost": "Ga", "gained": "In"}, "from_its_site_at_the_start_and_the_end_Å": [2.0, 0.6], "an_O_ends_within_1_Å_of_where_it_was": false, "saddles_on_the_way": 3, "at_the_highest": "a rearrangement on the way", "film's_change": {"furthest_move": "O by 1.83 Å", "move_over_0.5_Å": "6 O, 2 Ga, 1 F and 2 In", "bonds_broken": "3 In–O and 4 Ga–O", "bonds_made": "2 In–O and 5 Ga–O"}, "saddle": {"its_unstable_mode_moves_most": "O", "its_anions": [{"atom": "F", "its_metals_(and_how_many_O_each_has)": "Ga at 1.84 Å (3 O), Ga at 2.23 Å (5 O)", "Bader_charge_e": -0.8}], "moving_O's_metals": "In at 2.04 Å (5 O), In at 2.12 Å (6 O)", "atoms_within_3.5_Å_of_the_moving_O_xyz": "O 0.00 0.00 0.00; In -1.88 0.51 0.60; In 0.99 -1.87 -0.18; F -0.46 2.03 -1.31; Ga 1.26 0.42 2.18; Ga -0.81 0.58 -2.40; O -0.49 -0.08 2.83; O 1.65 -1.39 1.93; O 2.49 -0.93 -1.32; O 1.41 2.19 1.60; O -0.45 -2.90 0.92; O -2.15 -0.73 -2.18; In 2.03 2.42 -0.49; Ga -0.79 -1.99 2.53; O 0.17 -2.62 -2.11; O -2.98 -1.42 0.72; O 0.48 -0.12 -3.38", "imaginary_wavenumber_cm⁻¹": 168}, "end": {"it_is": "a fluoride ion", "its_anions": [{"atom": "F", "its_metals_(and_how_many_O_each_has)": "Ga at 1.87 Å (3 O), In at 2.15 Å (5 O)", "Bader_charge_e": -0.78}]}, "end_over_the_start_eV": {"r²SCAN": 0.42, "HSE06": 0.21, "DD-PBE0": 0.16, "HISS": 0.0, "HSE06, relaxed": 0.2}, "barrier_eV": {"r²SCAN": 0.7, "HSE06": 0.66, "DD-PBE0": 0.66, "HISS": 0.64, "HSE06, relaxed": 0.65}, "barrier's_range_across_methods": {"eV": 0.07, "percent_of_their_mean": 10}, "zero-point_change_eV": 0.0, "rates": {"100 °C": {"prefactor_THz": 14.0, "log10_of_the_rate_per_second": {"r²SCAN": 3.7, "HSE06": 4.2, "DD-PBE0": 4.3, "HISS": 4.6, "HSE06, relaxed": 4.3}, "range_in_decades": 0.9}, "250 °C": {"prefactor_THz": 15.0, "log10_of_the_rate_per_second": {"r²SCAN": 6.4, "HSE06": 6.8, "DD-PBE0": 6.8, "HISS": 7.1, "HSE06, relaxed": 6.9}, "range_in_decades": 0.7}, "400 °C": {"prefactor_THz": 16.0, "log10_of_the_rate_per_second": {"r²SCAN": 7.9, "HSE06": 8.2, "DD-PBE0": 8.3, "HISS": 8.4, "HSE06, relaxed": 8.3}, "range_in_decades": 0.5}}}], "barriers_of_the_other_hops_that_were_found,_in_r²SCAN_at_the_lower_cutoff_eV": [1.05, 1.32, 1.34, 2.49, 2.7, 3.41], "notes": ["While its hops were searched, it settled 0.32 eV under the first search's lowest form, in r²SCAN, and they start from there.", "r²SCAN's search also met a minimum 0.34 eV under the start, with the defect 4.2 Å away and 13 of the atoms moved by over 0.5 Å. That may be a gain of the film's own."]}], "note_on_the_runs": "A run of rough relaxations has up to four, with the time of all and the steps of the longest.", "run_times": ["rough r²SCAN relaxations of a search, in our DFT code, 20 runs (180 atoms): 357 to 1,608 s each on 4 vCPUs (AMD EPYC, AMD EPYC 9755).", "rough r²SCAN bands, with their saddles and descents, in our DFT code, 37 runs (180 atoms): 267 to 10,987 s each on 4 vCPUs (AMD EPYC, AMD EPYC 9755, Intel Xeon).", "r²SCAN saddle search and single point, in our DFT code (180 atoms): 312 s on 8 vCPUs (AMD EPYC 9755).", "single points in HSE06, DD-PBE0, HISS, with the search for lower states, in our DFT code, 2 runs (180 atoms): 41 to 42 s each on one H100.", "HSE06 saddle search and single point, in our DFT code (180 atoms): 32 s on one H100.", "r²SCAN relaxation and single point, in our DFT code (180 atoms): 187 s on 8 vCPUs (AMD EPYC).", "HSE06 relaxation and single point, in our DFT code (180 atoms): 24 s on one H100.", "the whole cell's rough r²SCAN force constants, by finite differences, in our DFT code, 3 runs (180 atoms): 225 to 287 s each on one H100.", "single points in r²SCAN, HSE06, DD-PBE0, HISS, with the search for lower states, in our DFT code, 2 runs (180 atoms): 47 to 53 s each on one H100."]}